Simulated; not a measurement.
{"series": "Sn clusters on Ir(111)", "what_changes": "the number of atoms", "about": "These values are gathered from the members' own records, and the series may have further members that aren't given here. A pair of members is compared in the methods that have both. The methods disagree on it if two put it in opposite orders, each by more than any stated margin, and it's otherwise too close to tell if one is within that margin. Signs are counted likewise. A percentage is null where the mean size is within the margin. Agreement between methods doesn't show that they're right.", "quantities": [{"quantity": "binding of the last atom, against a lone adatom, in eV", "methods_and_checks": ["Slab DFT in our DFT code, on the lowest flat and heaped clusters that a search with learned potentials and DFT found. Each semilocal method relaxed those, and any hybrid's or VASP's values are single points. A positive binding is a gain. One that breaks or much stretches a bond of the slab counts as reacted, and is used only where no other was found, or where most clusters react. A cluster is heaped if an atom sits on top of others, or stands over 1.2 Å above one and clearly further from the slab, so an upright one counts. Any other is called flat, and can be tilted, puckered or even three-dimensional. Either may be a saddle. This method missed our own marks against measurements. In r²SCAN+rVV10, dimers' binding on metals had a median error of 47% (0.09 eV; always guessing the measured median gives 34%), too strong in 6 of 14, with the right sign in 10 of 11 changes over 0.1 eV. Lone atoms' binding, nearly all on metals, had a median error of 26% (0.53 eV; always guessing the measured median gives 15%), too strong in 21 of 26, with the right sign in 48 of 62 changes over 0.1 eV. Whether the flat cluster of six is the lower gave the observed wetting in 50 of 59 pairs, and wrongly said 'wets' in 9 and 'does not wet' in 0, while guessing that metals alone are wetted gets 50. No nitride, silica or passivated face was among these. The search can miss a form's lowest cluster, and the slab, its mesh or a sheet's cell can be too small. A search of twice the effort from another seed, on 25 random pairs whose surface mostly stays intact, ended over 0.1 eV lower for 8 of 129 structures and as much higher for 1 (by at most 1.2 eV, or 11% of that one's binding against free atoms). It found 6 forms that the first hadn't, and missed 3. With a denser mesh (and a metal one layer thicker) or a wider sheet, the binding per atom of 12 clusters of four against free atoms moved by at most 0.09 eV (2%). Heaped less flat moved by at most 0.11 eV (10% of its mean size), but for one case whose new search missed the lowest heap, by 2.0 eV."], "members": [{"member": "2 atoms", "note": "Its own record lists doubts.", "r²SCAN+rVV10": 0.09, "RPBE": 0.05, "PBEsol": 0.1}, {"member": "3 atoms", "note": "Its own record lists doubts.", "r²SCAN+rVV10": 0.07, "RPBE": 0.01, "PBEsol": 0.07}, {"member": "4 atoms", "note": "Its own record lists doubts.", "r²SCAN+rVV10": -0.01, "RPBE": -0.07, "PBEsol": 0.02}, {"member": "5 atoms", "note": "Its own record lists doubts.", "r²SCAN+rVV10": 0.03, "RPBE": -0.06, "PBEsol": 0.04}, {"member": "6 atoms", "note": "Its own record lists doubts.", "r²SCAN+rVV10": -0.02, "RPBE": -0.13, "PBEsol": 0.02}], "agreement": {"margin": 0.05, "all methods": {"on_each_member's_sign": {"agree": 0, "disagree": 0, "too_close_to_tell": 5}, "on_each_pair's_order": {"agree": 3, "disagree": 0, "too_close_to_tell": 7}}, "RPBE against r²SCAN+rVV10": {"on_each_member's_sign": {"agree": 0, "disagree": 0, "too_close_to_tell": 5}, "on_each_pair's_order": {"agree": 5, "disagree": 0, "too_close_to_tell": 5}, "mean_difference": -0.072, "mean_absolute_difference_as_percent_of_the_mean_size": null, "mean_absolute_difference_in_changes_between_members_as_percent_of_their_mean_size": 56.7}, "PBEsol against r²SCAN+rVV10": {"on_each_member's_sign": {"agree": 2, "disagree": 0, "too_close_to_tell": 3}, "on_each_pair's_order": {"agree": 3, "disagree": 0, "too_close_to_tell": 7}, "mean_difference": 0.018, "mean_absolute_difference_as_percent_of_the_mean_size": null, "mean_absolute_difference_in_changes_between_members_as_percent_of_their_mean_size": 33.3}}}, {"quantity": "heaped less flat, for the whole cluster (positive if flat is lower), in eV", "methods_and_checks": ["Slab DFT in our DFT code, on the lowest flat and heaped clusters that a search with learned potentials and DFT found. Each semilocal method relaxed those, and any hybrid's or VASP's values are single points. A positive binding is a gain. One that breaks or much stretches a bond of the slab counts as reacted, and is used only where no other was found, or where most clusters react. A cluster is heaped if an atom sits on top of others, or stands over 1.2 Å above one and clearly further from the slab, so an upright one counts. Any other is called flat, and can be tilted, puckered or even three-dimensional. Either may be a saddle. This method missed our own marks against measurements. In r²SCAN+rVV10, dimers' binding on metals had a median error of 47% (0.09 eV; always guessing the measured median gives 34%), too strong in 6 of 14, with the right sign in 10 of 11 changes over 0.1 eV. Lone atoms' binding, nearly all on metals, had a median error of 26% (0.53 eV; always guessing the measured median gives 15%), too strong in 21 of 26, with the right sign in 48 of 62 changes over 0.1 eV. Whether the flat cluster of six is the lower gave the observed wetting in 50 of 59 pairs, and wrongly said 'wets' in 9 and 'does not wet' in 0, while guessing that metals alone are wetted gets 50. No nitride, silica or passivated face was among these. The search can miss a form's lowest cluster, and the slab, its mesh or a sheet's cell can be too small. A search of twice the effort from another seed, on 25 random pairs whose surface mostly stays intact, ended over 0.1 eV lower for 8 of 129 structures and as much higher for 1 (by at most 1.2 eV, or 11% of that one's binding against free atoms). It found 6 forms that the first hadn't, and missed 3. With a denser mesh (and a metal one layer thicker) or a wider sheet, the binding per atom of 12 clusters of four against free atoms moved by at most 0.09 eV (2%). Heaped less flat moved by at most 0.11 eV (10% of its mean size), but for one case whose new search missed the lowest heap, by 2.0 eV."], "members": [{"member": "3 atoms", "note": "Its own record lists doubts.", "r²SCAN+rVV10": 2.55, "RPBE": 2.17, "PBEsol": 2.44}, {"member": "4 atoms", "note": "Its own record lists doubts.", "r²SCAN+rVV10": 2.08, "RPBE": 1.74, "PBEsol": 1.88}, {"member": "5 atoms", "note": "Its own record lists doubts.", "r²SCAN+rVV10": 2.03, "RPBE": 1.68, "PBEsol": 1.79}, {"member": "6 atoms", "note": "Its own record lists doubts.", "r²SCAN+rVV10": 2.07, "RPBE": 1.75, "PBEsol": 1.96}], "agreement": {"margin": 0.05, "all methods": {"on_each_member's_sign": {"agree": 4, "disagree": 0}, "on_each_pair's_order": {"agree": 3, "disagree": 0, "too_close_to_tell": 3}}, "RPBE against r²SCAN+rVV10": {"on_each_member's_sign": {"agree": 4, "disagree": 0}, "on_each_pair's_order": {"agree": 3, "disagree": 0, "too_close_to_tell": 3}, "mean_difference": -0.347, "mean_absolute_difference_as_percent_of_the_mean_size": 15.9, "mean_absolute_difference_in_changes_between_members_as_percent_of_their_mean_size": 12.1}, "PBEsol against r²SCAN+rVV10": {"on_each_member's_sign": {"agree": 4, "disagree": 0}, "on_each_pair's_order": {"agree": 3, "disagree": 0, "too_close_to_tell": 3}, "mean_difference": -0.165, "mean_absolute_difference_as_percent_of_the_mean_size": 7.6, "mean_absolute_difference_in_changes_between_members_as_percent_of_their_mean_size": 30.6}}}]}